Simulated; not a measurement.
{"formula": "CaNi2In3", "space_group": "Cmcm", "property": "Bader charges", "method": {"name": "r²SCAN, with Bader's analysis of the density", "program": "our DFT code", "known_error": "In our tests on over 100 crystals, our DFT code's and VASP's mean charges of an element differed by 0.01 e in the median, and by about 0.3 e at most, in perchlorates, where our DFT code's match a calculation with all the electrons."}, "notes": ["Sites are numbered by element in the order of the structure's list, and are given only where an element's atoms differ by 0.05 e or more.", "A Bader charge is not an oxidation state: in a salt it's usually smaller, and in an alloy it also counts how the atoms share the space.", "Our own script averages the atoms' charges, and gives any maximum of the density on a bond between two like atoms of a non-metal or metalloid to those atoms.", "Electrons between the atoms, as in an electride, count as an atom's unless the density has a maximum there."], "caution": "The crystal's structure or ground state is in some doubt; see the notes after the results.", "values": {"mean_charges_e": {"Ca": 1.34, "Ni": -0.57, "In": -0.07}, "charges_of_unlike_sites_e": {"In1": 0.08, "In2": -0.14}, "mean_basin_volumes_Å3": {"Ca": 14.9, "Ni": 16.7, "In": 23.3}}, "structure": {"cell": {"a": 9.753, "b": 8.64, "c": 5.6}, "sites": [["Ca", "4c", 0, 0.117, 0.25], ["Ni", "8e", 0.274, 0, 0], ["In", "4c", 0, 0.488, 0.25], ["In", "8g", 0.1777, 0.7717, 0.25]], "relaxed_in": "r²SCAN", "starting_structure": "a guess, made by putting other elements into a known structure and scaling its cell"}, "ground_state": {"method": "r²SCAN", "program": "our DFT code", "energy_above_hull_meV_per_atom": 79, "magnetic_order": "none"}, "notes_on_the_results": {"notes": ["The remaining notes are on the crystal's structure and ground state.", "The crystal's relaxation moved far from the starting structure."]}, "run_times": {"this_property": ["Our DFT code, r²SCAN single point with Bader charges (12 atoms, 360 k-points): 56 s on 4 vCPUs (AMD EPYC)."]}}